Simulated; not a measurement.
{"material": "P6₃/mmc Ta₃AlC₂(0001) on P6₃/mmc SrAgP(10-10)", "family": "metals on semiconductors and insulators", "design": {"substrate": "SrAgP", "film": "Ta3AlC2", "fit": 1}, "method": "One abrupt interface between two stoichiometric slabs in vacuum, at 0 K, with the film strained to the substrate. Indices are on the axes of each space group's standard setting. Each crystal was relaxed beforehand in r²SCAN+rVV10 in VASP. The learned potential PET-MAD ranked its faces and endings, and with D3 chose the arrangement, and but for magnetic metals and some other magnets set the film's thinning and inner displacements and each slab's far face, which DFT holds as they are. r²SCAN+rVV10 in our DFT code (PAW, 480 eV, dipole correction) relaxed up to 6 Å on each side of the interface, and the same atoms of each slab alone, for up to three pairs of endings. The values are those of the pair with the highest work of separation less the cost of its two cuts, which is the potential's less what the bare slabs gain in DFT. Band edges are those of the unstrained bulk crystals in HSE06, plus any spin–orbit shift from r²SCAN in VASP, lined up by the atoms' potentials in each slab's middle, and followed to the interface along any field there.", "check_against_measurements": {"summary": "The barriers were compared with published measurements on 249 pairs, whatever face was measured and with a pair's two barriers related by its measured gap, and were 0.45 eV off for electrons and 0.53 for holes (root mean square), with the largest misses on wide gaps. Their differences between two substrates under one metal beat predicting none, though for electrons only narrowly without the gaps of over 5 eV, but those between two metals on one substrate didn't: they were 0.44 eV off against 0.38, though 70% of those measured at 0.2 eV or more had the right sign. The works were compared with those of 62 pairs, mostly from liquid drops on ceramics or glass and then raised by 28% (the median by which the solid metals' calculated surface energies exceed their liquids' measured surface tensions), and were 0.76 J/m² too high on average, most of all on nitrides, SiC and diamond, and their differences were worse than predicting none (1.04 against 0.54 J/m²). The dipole is unchecked. Where two metals' barriers were calculated to differ by 0.65 eV or more, the measured difference was typically a third of that, so a ranking of metals is the calculation's, and may not hold in real contacts. The 25 electron barriers that were calculated at 0.6 eV or less, with 1.5 eV or more for holes, were 0.5 eV too low on average. About a fifth of the library was added after this comparison: most of its magnets, ordered alloys and semimetals, every crystal of over 24 atoms, and those with Pr, Nd or a noble gas. Eleven electron barriers with those metals, seven of them Cr's, were then 0.77 eV off, or 0.43 without Cr on BN, which was 2.2 eV too low. Three more were stopped unfinished.", "properties": {"electron barrier": {"bar": "missed, with an error in a change of substrate of 0.63 eV, against a bar of 0.40 and 1.31 for predicting no change", "least_change_taken_as_resolved": "0.65 eV"}, "hole barrier": {"bar": "missed, with an error in a change of substrate of 0.80 eV, against a bar of 0.40 and 1.71 for predicting no change", "least_change_taken_as_resolved": "0.8 eV"}}, "failed": {"a barrier's change between two metals on one substrate": "an error of 0.44 eV, against a bar of 0.40 and 0.38 for predicting no change", "work of separation": "an error in a change of 1.04 J/m², against a bar of 0.45 and 0.54 for predicting no change"}}, "known_limit": "Against measurements of liquid metals on crystals with a gap, this method's works of separation did worse than predicting no change. They are those of ideal, clean faces, and can be many times the measured ones, above all on diamond, SiC and nitrides.", "warnings": ["Nothing tests how far the two crystals would react in time, or whether this interface could be grown. Other faces, endings or oxygen contents can give very different values."], "caution": "Some of these results are doubtful; see the notes after them.", "substrate": {"formula": "SrAgP", "space_group": "P6_3/mmc", "lattice_lengths_A": [4.394, 4.394, 8.251], "face": "(10-10)", "cells_in_the_ending": 1, "outer_planes_before_relaxing": "Ag, P at 1.3 Å, Sr₂ at 2.5 Å", "on_the_relaxed_bare_face": "each element's outermost atom lies at a depth of 0.0 Å for Ag, 1.0 Å for P and 2.3 Å for Sr", "hse06_gap_eV": 0.94, "r2scan_rvv10_gap_without_spin_orbit_coupling_eV": 0.6, "spin_orbit_coupling_included": true, "bare_ionisation_energy_eV": 3.63, "bare_electron_affinity_eV": 2.69}, "film": {"formula": "Ta3AlC2", "space_group": "P6_3/mmc", "lattice_lengths_A": [3.081, 3.081, 19.154], "face": "(0001)", "cells_in_the_ending": 1, "outer_planes_before_relaxing": "Ta, C at 1.3 Å, Ta at 2.6 Å", "on_the_relaxed_bare_face": "each element's outermost atom lies at a depth of 0.0 Å for Ta, 1.2 Å for C and 7.4 Å for Al", "note": "The lattice lengths are the unstrained crystal's, and the bare levels the strained film's.", "bare_work_function_eV": 5.08}, "fit": "9 cells of Ta₃AlC₂(0001) on 2 of SrAgP(10-10), with [2-1-10] along [1-210], in 72.5 Å² and 180 atoms; the film is strained by +3.1% and −4.9% in the plane and +0.8% along its normal", "values": {"electron_barrier_eV": 1.0, "hole_barrier_eV": -0.06, "work_of_separation_J_per_m2": 2.37, "shortest_distance_across_A": 2.45, "interface_dipole_eV": 1.39}, "standard_errors": {"electron_barrier_eV": 0.2, "hole_barrier_eV": 0.2, "interface_dipole_eV": 0.2}, "definitions": {"electron_barrier_eV": "The substrate's conduction edge less the Fermi level.", "hole_barrier_eV": "The Fermi level less the substrate's valence edge.", "work_of_separation_J_per_m2": "The energy to part the interface into two relaxed slabs, with the film still strained.", "shortest_distance_across_A": "The shortest distance between an atom of the substrate and one of the film.", "interface_dipole_eV": "How far joining raises the film's levels against the substrate's, from where a common vacuum level puts them.", "standard_errors": "Rough allowances for tied endings, a field in a slab, charge in r²SCAN's bands or a semimetal's gap on the k-mesh. They aren't statistical, and leave out the method's own error."}, "search": ["the learned potential PET-MAD, with D3's dispersion, relaxed 32 placings of 2 pairs of endings, and has a work of separation of 2.64 J/m² for this one", "SrAgP ends, before relaxing and in one cell of its face, in Ag, P at 1.3 Å, Sr₂ at 2.5 Å", "Ta₃AlC₂ ends, before relaxing and in one cell of its face, in Ta, C at 1.3 Å, Ta at 2.6 Å"], "other_endings": ["in the same DFT with Ta₃AlC₂ ending in Al, Ta at 2.2 Å, which ranks 1.04 J/m² behind: electron barrier 0.86 eV, hole barrier 0.09 eV, dipole +0.80 eV and work of separation 1.33 J/m², with a bare work function of 4.34 eV for Ta₃AlC₂ and Al–Ag nearest across (its joined cell's furthest atom, of Ag, moved 0.72 Å; less sure, for charge in r²SCAN's own bands)"], "bonding": "shortest distance across 2.45 Å (Ta–P, the film's atom first); contacts within 1.17 times their covalent radii and 0.7 Å of both atoms' shortest: Ta–P 8.3 per nm² at 2.45–2.81 Å, Ta–Ag 8.3 per nm² at 2.77–2.92 Å, Ta–Sr 2.8 per nm² at 3.83–3.84 Å", "structure": {"cell_A": [[-8.788, 0.0, 0.0], [-4.394, -8.251, 0.0], [0.0, 0.0, 56.0]], "symbols": "Ag P Sr Sr Ag P Ag P Sr Sr Ag P Ag P Sr Sr Ag P Ag P Sr Sr Ag P Ag P Sr Sr Ag P Ag P Sr Sr P Ag Ag P Sr Sr Ag P Ag P Sr Sr Ag P Ag P Sr Sr Ag P Ag P Sr Sr Ag P Ag P Sr Sr Ag P Ag P Sr Sr P Ag Al Ta C Ta C Ta Al Ta C Ta C Ta Al Ta C Ta C Ta Al Ta C Ta C Ta Al Ta C Ta C Ta Al Ta C Ta C Ta Al Ta C Ta C Ta Al Ta C Ta C Ta Al Ta C Ta C Ta Al Ta C Ta C Ta Al Ta C Ta C Ta Al Ta C Ta C Ta Al Ta C Ta C Ta Al Ta C Ta C Ta Al Ta C Ta C Ta Al Ta C Ta C Ta Al Ta C Ta C Ta Al Ta C Ta C Ta", "substrate_atoms": 72, "positions_from_the_learned_potential_A": [[-6.59, -2.07, 7.15], [-8.79, -2.07, 8.13], [-6.59, -8.24, 9.46], [-6.59, -4.13, 9.46], [-4.4, -2.06, 10.66], [-4.39, -6.19, 10.56], [-6.59, -6.19, 11.92], [-6.59, -2.06, 11.92], [-0.0, 0.0, 13.19], [-4.39, -4.13, 13.19], [-6.59, -2.06, 14.46], [-6.59, -6.19, 14.46], [-8.79, -6.19, 15.73], [-8.79, -2.06, 15.73], [-2.2, 0.0, 16.99], [-6.59, -4.13, 16.99], [-4.39, -2.06, 18.26], [-4.39, -6.19, 18.26], [-6.59, -6.19, 19.53], [-6.59, -2.06, 19.53], [-0.0, 0.0, 20.8], [-4.39, -4.13, 20.8], [-6.59, -2.06, 22.07], [-6.59, -6.19, 22.07], [-8.79, -6.19, 23.34], [-8.79, -2.06, 23.34], [-2.2, 0.0, 24.6], [-6.59, -4.13, 24.6], [-4.43, -2.09, 25.8], [-4.4, -6.19, 25.94], [-6.59, -6.07, 27.23], [-6.59, -2.12, 27.12], [-4.6, -0.17, 28.33], [-9.01, -3.69, 28.54], [-2.19, -0.7, 30.08], [-7.91, -6.09, 29.7], [-2.2, -2.07, 7.15], [-4.39, -2.07, 8.13], [-10.98, -8.24, 9.46], [-10.98, -4.13, 9.46], [-8.79, -2.06, 10.66], [-8.79, -6.19, 10.56], [-10.98, -6.19, 11.92], [-2.2, -2.06, 11.92], [-4.39, 0.0, 13.19], [-8.79, -4.13, 13.19], [-2.2, -2.06, 14.46], [-10.98, -6.19, 14.46], [-4.39, -6.19, 15.73], [-4.39, -2.06, 15.73], [-6.59, 0.0, 16.99], [-2.2, -4.13, 16.99], [-8.79, -2.06, 18.26], [-8.79, -6.19, 18.26], [-10.98, -6.19, 19.53], [-2.2, -2.06, 19.53], [-4.39, 0.0, 20.8], [-8.79, -4.13, 20.8], [-2.2, -2.06, 22.07], [-10.98, -6.19, 22.07], [-4.39, -6.19, 23.34], [-4.39, -2.06, 23.34], [-6.59, 0.0, 24.6], [-2.2, -4.13, 24.6], [-8.76, -2.08, 25.81], [-8.78, -6.19, 25.94], [-10.98, -6.05, 27.2], [-2.2, -2.08, 26.95], [-8.56, -0.16, 28.34], [-4.19, -3.69, 28.55], [-10.98, -6.24, 29.83], [-5.28, -6.1, 29.7], [-6.58, -3.36, 48.85], [-8.05, -2.41, 46.64], [-6.58, -1.46, 45.38], [-6.58, -3.26, 44.07], [-8.05, -2.32, 42.75], [-6.58, -1.37, 41.47], [-6.58, -3.16, 39.24], [-6.58, -1.37, 37.01], [-8.05, -2.33, 35.73], [-6.58, -3.28, 34.44], [-6.58, -1.48, 33.12], [-8.03, -2.42, 31.89], [-9.51, -3.36, 48.85], [-2.19, -2.41, 46.64], [-9.51, -1.46, 45.38], [-9.51, -3.26, 44.07], [-2.19, -2.32, 42.75], [-9.51, -1.37, 41.47], [-9.51, -3.16, 39.24], [-9.51, -1.37, 37.01], [-2.19, -2.33, 35.74], [-9.52, -3.3, 34.42], [-9.52, -1.49, 33.11], [-2.19, -2.44, 31.85], [-3.65, -3.36, 48.85], [-5.12, -2.41, 46.64], [-3.66, -1.46, 45.38], [-3.65, -3.26, 44.07], [-5.12, -2.32, 42.75], [-3.65, -1.37, 41.47], [-3.65, -3.16, 39.24], [-3.66, -1.37, 37.01], [-5.12, -2.33, 35.73], [-3.65, -3.3, 34.42], [-3.65, -1.49, 33.11], [-5.14, -2.42, 31.89], [-5.12, -0.61, 48.85], [-10.98, -7.91, 46.64], [-9.51, -6.96, 45.38], [-5.12, -0.51, 44.07], [-10.98, -7.82, 42.75], [-9.51, -6.87, 41.47], [-5.12, -0.41, 39.24], [-9.51, -6.87, 37.01], [-10.98, -7.83, 35.74], [-5.13, -0.51, 34.41], [-9.54, -6.95, 33.06], [-10.98, -7.94, 31.77], [-8.05, -0.61, 48.85], [-5.12, -7.91, 46.64], [-12.44, -6.96, 45.38], [-8.05, -0.51, 44.07], [-5.12, -7.82, 42.75], [-12.44, -6.87, 41.47], [-8.05, -0.41, 39.24], [-12.44, -6.87, 37.01], [-5.12, -7.83, 35.74], [-8.04, -0.51, 34.41], [-12.42, -6.95, 33.06], [-5.12, -7.97, 31.9], [-2.19, -0.61, 48.85], [-8.05, -7.91, 46.64], [-6.58, -6.96, 45.38], [-2.19, -0.51, 44.07], [-8.05, -7.82, 42.75], [-6.58, -6.87, 41.47], [-2.19, -0.41, 39.24], [-6.58, -6.87, 37.01], [-8.05, -7.83, 35.74], [-2.19, -0.54, 34.43], [-6.58, -6.96, 33.08], [-8.04, -7.97, 31.9], [-8.05, -6.11, 48.85], [-9.51, -5.16, 46.64], [-8.05, -4.21, 45.38], [-8.05, -6.01, 44.07], [-9.51, -5.07, 42.75], [-8.05, -4.12, 41.47], [-8.05, -5.91, 39.24], [-8.05, -4.12, 37.01], [-9.51, -5.09, 35.74], [-8.05, -6.04, 34.42], [-8.06, -4.22, 33.12], [-9.54, -5.17, 31.81], [-10.98, -6.11, 48.85], [-3.66, -5.16, 46.64], [-10.98, -4.21, 45.38], [-10.98, -6.01, 44.07], [-3.65, -5.07, 42.75], [-10.98, -4.12, 41.47], [-10.98, -5.91, 39.24], [-10.98, -4.12, 37.01], [-3.66, -5.09, 35.75], [-10.98, -6.04, 34.42], [-10.98, -4.26, 33.11], [-3.63, -5.17, 31.81], [-5.12, -6.11, 48.85], [-6.59, -5.16, 46.64], [-5.12, -4.21, 45.38], [-5.12, -6.01, 44.07], [-6.58, -5.07, 42.75], [-5.12, -4.12, 41.47], [-5.12, -5.91, 39.24], [-5.12, -4.12, 37.01], [-6.58, -5.09, 35.74], [-5.11, -6.04, 34.42], [-5.11, -4.22, 33.12], [-6.58, -5.1, 31.92]], "relaxed_positions_A": [[-6.59, -2.07, 7.15], [-8.79, -2.07, 8.13], [-6.59, -8.24, 9.46], [-6.59, -4.13, 9.46], [-4.4, -2.06, 10.66], [-4.39, -6.19, 10.56], [-6.59, -6.19, 11.92], [-6.59, -2.06, 11.92], [0.0, 0.0, 13.19], [-4.39, -4.13, 13.19], [-6.59, -2.06, 14.46], [-6.59, -6.19, 14.46], [-8.79, -6.19, 15.73], [-8.79, -2.06, 15.73], [-2.2, 0.0, 16.99], [-6.59, -4.13, 16.99], [-4.39, -2.06, 18.26], [-4.39, -6.19, 18.26], [-6.59, -6.19, 19.53], [-6.59, -2.06, 19.53], [0.0, 0.0, 20.8], [-4.39, -4.13, 20.8], [-6.59, -2.06, 22.07], [-6.59, -6.19, 22.07], [-8.79, -6.19, 23.34], [-8.79, -2.06, 23.34], [-2.2, 0.0, 24.6], [-6.59, -4.13, 24.6], [-4.39, -2.06, 25.81], [-4.41, -6.18, 25.94], [-6.59, -6.1, 27.29], [-6.59, -2.13, 27.07], [-4.64, -0.17, 28.33], [-8.9, -3.79, 28.46], [-2.2, -0.32, 30.08], [-7.91, -6.15, 29.74], [-2.2, -2.07, 7.15], [-4.39, -2.07, 8.13], [-10.98, -8.24, 9.46], [-10.98, -4.13, 9.46], [-8.79, -2.06, 10.66], [-8.79, -6.19, 10.56], [-10.98, -6.19, 11.92], [-2.2, -2.06, 11.92], [-4.39, 0.0, 13.19], [-8.79, -4.13, 13.19], [-2.2, -2.06, 14.46], [-10.98, -6.19, 14.46], [-4.39, -6.19, 15.73], [-4.39, -2.06, 15.73], [-6.59, 0.0, 16.99], [-2.2, -4.13, 16.99], [-8.79, -2.06, 18.26], [-8.79, -6.19, 18.26], [-10.98, -6.19, 19.53], [-2.2, -2.06, 19.53], [-4.39, 0.0, 20.8], [-8.79, -4.13, 20.8], [-2.2, -2.06, 22.07], [-10.98, -6.19, 22.07], [-4.39, -6.19, 23.34], [-4.39, -2.06, 23.34], [-6.59, 0.0, 24.6], [-2.2, -4.13, 24.6], [-8.79, -2.07, 25.81], [-8.77, -6.18, 25.94], [-10.99, -6.08, 27.18], [-2.19, -2.07, 27.05], [-8.55, -0.17, 28.33], [-4.27, -3.78, 28.46], [-11.01, -6.24, 29.9], [-5.25, -6.14, 29.74], [-6.55, -3.4, 48.93], [-8.02, -2.45, 46.72], [-6.56, -1.5, 45.46], [-6.56, -3.31, 44.14], [-8.02, -2.37, 42.83], [-6.56, -1.42, 41.55], [-6.56, -3.2, 39.32], [-6.56, -1.42, 37.09], [-8.05, -2.36, 35.82], [-6.58, -3.32, 34.53], [-6.59, -1.53, 33.18], [-8.06, -2.47, 31.97], [-9.48, -3.4, 48.93], [-2.16, -2.45, 46.72], [-9.49, -1.5, 45.46], [-9.49, -3.31, 44.14], [-2.16, -2.37, 42.83], [-9.48, -1.42, 41.55], [-9.49, -3.2, 39.32], [-9.49, -1.42, 37.09], [-2.19, -2.37, 35.82], [-9.52, -3.32, 34.49], [-9.52, -1.54, 33.18], [-2.21, -2.44, 31.91], [-3.63, -3.4, 48.93], [-5.09, -2.45, 46.72], [-3.63, -1.5, 45.46], [-3.63, -3.31, 44.14], [-5.09, -2.37, 42.83], [-3.63, -1.42, 41.55], [-3.63, -3.2, 39.32], [-3.63, -1.42, 37.09], [-5.11, -2.37, 35.81], [-3.65, -3.32, 34.48], [-3.65, -1.55, 33.18], [-5.16, -2.47, 31.96], [-5.09, -0.65, 48.93], [-10.95, -7.96, 46.72], [-9.49, -7.0, 45.46], [-5.09, -0.56, 44.14], [-10.95, -7.87, 42.83], [-9.48, -6.92, 41.55], [-5.09, -0.45, 39.32], [-9.49, -6.92, 37.09], [-10.97, -7.87, 35.81], [-5.12, -0.56, 34.48], [-9.53, -6.98, 33.14], [-10.99, -7.96, 31.87], [-8.02, -0.65, 48.93], [-5.09, -7.96, 46.72], [-12.42, -7.0, 45.46], [-8.02, -0.56, 44.14], [-5.09, -7.87, 42.83], [-12.41, -6.92, 41.55], [-8.02, -0.45, 39.32], [-12.42, -6.92, 37.09], [-5.11, -7.87, 35.81], [-8.04, -0.56, 34.48], [-12.42, -6.98, 33.15], [-5.13, -8.03, 31.97], [-2.16, -0.65, 48.93], [-8.02, -7.96, 46.72], [-6.56, -7.0, 45.46], [-2.16, -0.56, 44.14], [-8.02, -7.87, 42.83], [-6.56, -6.92, 41.55], [-2.16, -0.45, 39.32], [-6.56, -6.92, 37.09], [-8.05, -7.87, 35.82], [-2.19, -0.56, 34.51], [-6.59, -7.01, 33.16], [-8.07, -8.04, 31.96], [-8.02, -6.15, 48.93], [-9.49, -5.21, 46.72], [-8.02, -4.25, 45.46], [-8.02, -6.06, 44.14], [-9.49, -5.12, 42.83], [-8.02, -4.17, 41.55], [-8.02, -5.96, 39.32], [-8.02, -4.17, 37.09], [-9.51, -5.12, 35.82], [-8.05, -6.06, 34.48], [-8.05, -4.24, 33.18], [-9.56, -5.22, 31.87], [-10.95, -6.15, 48.93], [-3.63, -5.21, 46.72], [-10.95, -4.25, 45.46], [-10.95, -6.06, 44.14], [-3.63, -5.12, 42.83], [-10.95, -4.17, 41.55], [-10.95, -5.96, 39.32], [-10.95, -4.17, 37.09], [-3.65, -5.12, 35.82], [-10.98, -6.05, 34.48], [-10.98, -4.26, 33.15], [-3.65, -5.21, 31.88], [-5.09, -6.15, 48.93], [-6.56, -5.21, 46.72], [-5.09, -4.25, 45.46], [-5.09, -6.06, 44.14], [-6.56, -5.12, 42.83], [-5.09, -4.17, 41.55], [-5.09, -5.96, 39.32], [-5.09, -4.17, 37.09], [-6.58, -5.13, 35.82], [-5.11, -6.06, 34.48], [-5.12, -4.25, 33.18], [-6.6, -5.14, 31.97]], "largest_force_eV_per_A": 0.016}, "notes_on_the_results": {"warnings": ["The Fermi level has reached r²SCAN's own valence band, whose carriers hold it back, so the barriers are less sure. The edges are read just behind the relaxed atoms.", "A negative barrier's size isn't reliable, since the edges were corrected after the charge had settled, and the k-mesh misses the band's extremum. It means that there is little or no barrier, and that the other is about the gap.", "The joined cell has rearranged, moving an atom of P in SrAgP by 2.4 Å, and another search could end elsewhere."]}, "run_times": ["structure search with the learned potential PET-MAD and D3 (180 atoms): 318 s on 16 vCPUs (AMD EPYC).", "r²SCAN+rVV10 potentials and edges of a bulk crystal in our DFT code (6 atoms): 4 s on 16 vCPUs (AMD EPYC).", "HSE06 band edges of a bulk crystal in our DFT code (6 atoms): 20 s on 16 vCPUs (Intel Xeon).", "r²SCAN+rVV10 relaxation of a slab in our DFT code, 5 runs (72 to 180 atoms): 46 to 1,897 s each on 16 vCPUs (AMD EPYC, Intel Xeon).", "r²SCAN+rVV10 single point of a slab in our DFT code, 2 runs (180 atoms): 264 to 292 s each on 60 vCPUs (Intel Xeon).", "r²SCAN+rVV10 single point of a slab in our DFT code, 3 runs (72 to 108 atoms): 63 to 187 s each on 16 vCPUs (Intel Xeon)."]}